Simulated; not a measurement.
{"property": "nucleation of a metal on a surface: a small cluster, flat against heaped", "metal": "Mo", "atoms": 6, "substrate": "α-cristobalite SiO₂(101) with 4.9 F per nm²", "series": ["Mo clusters on α-cristobalite SiO₂(101) with 4.9 F per nm², by the number of atoms", "Clusters of 6 atoms on α-cristobalite SiO₂(101) with 4.9 F per nm², by the metal", "Clusters of 6 Mo atoms, by the substrate"], "slab": "The slab was cut from the bulk crystal, with two sheets of tetrahedra. Its lowest layers are held at the bulk's places, and their cut bonds are capped with H. Its top was annealed with the learned potential PET-MAD-S 1.6, and r²SCAN+rVV10 then chose among several forms. Its cell has 104 atoms.", "method": "Plane-wave PAW DFT, with a dipole correction, a 2×2 k-mesh and 0.03 eV of Gaussian smearing, from which the energies are extrapolated to none. r²SCAN+rVV10 (cutoff 570 eV) chose the structures. PBEsol (510 eV) and rev-vdW-DF2 (510 eV) relaxed those again wherever they give a value, with no wider search. All are on r²SCAN+rVV10's lattice. HSE06+D3(BJ) (510 eV) gives single points on r²SCAN+rVV10's structures. In the DFT code each final energy had a search for lower electronic states with collinear spins, which doesn't try every magnetic order. There is no spin–orbit, zero-point or thermal term, and no vibrations were calculated. The free atom is in each method's lowest state, which needn't be the real atom's.", "search": "The learned potentials PET-MAD-S v1.6.0 and PET-OMat-S v1.0.0 (with D3) and a third one relaxed 506 random, grown and altered starts, and any that split or came within 4.3 Å of its periodic image was dropped. r²SCAN+rVV10 at 450 eV on a 1×1 k-mesh shifted off Γ began to relax 22 of their low structures, and went on with 5, of which 4 had the full settings. A potential also chose some of the relaxations' steps, but every structure here ends on DFT's own forces (at most 0.06 eV/Å, or 0.08 in the other relaxed methods).", "definitions": "A cluster is heaped if an atom sits on top of others, or stands over 1.2 Å above one and clearly further from the slab, so an upright one counts. Any other is called flat, and can be tilted, puckered or even three-dimensional. Either may be a saddle. One under which a bond of the slab has parted counts apart, as reacted. Reactions, alloying and defects weren't searched for. But for their difference, the energies are of the lower of flat and heaped, and a positive binding is a gain.", "known_errors": "This method missed our own marks against measurements. In r²SCAN+rVV10, dimers' binding on metals had a median error of 47% (0.09 eV; always guessing the measured median gives 34%), too strong in 6 of 14, with the right sign in 10 of 11 changes over 0.1 eV. Lone atoms' binding, nearly all on metals, had a median error of 26% (0.53 eV; always guessing the measured median gives 15%), too strong in 21 of 26, with the right sign in 48 of 62 changes over 0.1 eV. Whether the flat cluster of six is the lower gave the observed wetting in 50 of 59 pairs, and wrongly said 'wets' in 9 and 'does not wet' in 0, while guessing that metals alone are wetted gets 50. No nitride, silica or passivated face was among these. A search of twice the effort from another seed, on 25 random pairs of this sort, ended over 0.1 eV lower for 8 of 129 structures and as much higher for 1 (by at most 1.2 eV, or 11% of that one's binding against free atoms). It found 6 forms that the first hadn't, and missed 3. With a denser mesh (and a metal one layer thicker) or a wider sheet, the binding per atom of 12 clusters of four against free atoms moved by at most 0.09 eV (2%). Heaped less flat moved by at most 0.11 eV (10% of its mean size), but for one case whose new search missed the lowest heap, by 2.0 eV.", "doubts": ["Some of these results are doubtful; see the notes after them."], "note": "Its flat form's atoms differ in height by 0.8 Å, so that form isn't a level layer.", "energies_eV": {"heaped less flat, for the whole cluster (positive if flat is lower)": {"r²SCAN+rVV10": -3.11, "PBEsol": -3.42, "rev-vdW-DF2": -2.95, "HSE06+D3(BJ)": -2.84}, "binding per atom, against lone adatoms": {"r²SCAN+rVV10": 2.75, "PBEsol": 4.1, "rev-vdW-DF2": 3.69, "HSE06+D3(BJ)": 2.43}, "binding of the last atom, against a lone adatom": {"r²SCAN+rVV10": 4.07, "PBEsol": 5.48, "rev-vdW-DF2": 4.9}, "energy per atom over the bulk metal": {"r²SCAN+rVV10": 3.03, "PBEsol": 2.97, "rev-vdW-DF2": 2.87}, "binding per atom, against free atoms": {"r²SCAN+rVV10": 2.96, "PBEsol": 4.15, "rev-vdW-DF2": 3.89, "HSE06+D3(BJ)": 2.76}, "binding against two clusters, of 4 and 2 atoms": {"r²SCAN+rVV10": 5.14, "PBEsol": 6.01, "rev-vdW-DF2": 5.2, "HSE06+D3(BJ)": 4.63}, "binding against two clusters, of 3 and 3 atoms": {"r²SCAN+rVV10": 6.52, "PBEsol": 7.42, "rev-vdW-DF2": 6.85}}, "agreement_on_the_sign": {"heaped less flat, for the whole cluster (positive if flat is lower)": "all 4 methods agree", "binding per atom, against lone adatoms": "all 4 methods agree"}, "reacted_over_the_lowest_intact_in_r²SCAN+rVV10_eV": -0.83, "structures_in_r²SCAN+rVV10": {"surface_cell_ang": [[12.86, 0.0], [-2.05, 12.69]], "flat": {"shape": "planar", "raised_atoms": 0, "distances_between_neighbours_ang": [2.07, 2.08, 2.25, 2.48, 2.5, 2.53, 2.64, 2.77, 2.81], "each_atom's_nearest_in_the_slab_ang": ["Si 2.51", "F 2.62, O 2.89", "O 2.13", "F 3.08, O 3.46", "F 2.62", "F 2.35, F 2.68"], "heights_over_the_clean_slab's_highest_atom_but_H_ang": [1.27, 1.0, 0.76, 1.36, 1.6, 1.21], "largest_move_of_a_slab_atom_but_H_ang": 1.79, "bader_charge_e": 1.27, "atoms'_Hirshfeld_moments_muB": [0.4, 1.2, -0.3, 1.1, -1.1, -1.3], "moment_of_the_cell_muB": 0.0, "highest_filled_and_lowest_empty_level_on_the_mesh_from_the_vacuum_eV": [-4.34, -3.61], "binding_within_the_cluster_lifted_off_and_frozen_eV": 13.01, "binding_of_that_frozen_cluster_to_the_slab_eV": 1.63, "distance_to_its_periodic_image_ang": 7.7, "atoms_from_its_middle_ang": ["Mo -0.14 -0.60 0.07", "Mo -2.17 1.32 -0.20", "Mo 0.44 1.51 -0.44", "Mo 2.51 0.23 0.16", "Mo 2.03 -1.78 0.40", "Mo -2.67 -0.68 0.01"], "nearest_slab_atoms_ang": ["O 0.51 1.08 -2.53", "F -2.18 -1.54 -2.12", "Si -0.81 -0.35 -2.33", "F 2.84 -3.73 -1.15", "F -4.33 2.42 -1.22", "F -4.65 -1.46 -1.61", "O -1.91 0.75 -3.02", "F 4.58 1.69 -1.59", "Si 1.58 1.58 -3.61"]}, "heaped": {"shape": "three-dimensional", "raised_atoms": 3, "distances_between_neighbours_ang": [2.22, 2.28, 2.28, 2.31, 2.34, 2.51, 2.56, 2.58, 2.68, 2.72, 2.76, 2.78, 3.36], "each_atom's_nearest_in_the_slab_ang": ["F 4.36", "F 4.28", "O 2.38", "Si 4.09", "F 2.23", "O 2.25, Si 2.47"], "heights_over_the_clean_slab's_highest_atom_but_H_ang": [2.52, 2.93, 0.64, 2.11, 1.23, -0.02], "largest_move_of_a_slab_atom_but_H_ang": 1.82, "bader_charge_e": 1.05, "atoms'_Hirshfeld_moments_muB": [0.0, 0.0, 0.0, 0.0, 0.0, 0.0], "moment_of_the_cell_muB": 0.0, "highest_filled_and_lowest_empty_level_on_the_mesh_from_the_vacuum_eV": [-3.84, -2.54], "binding_within_the_cluster_lifted_off_and_frozen_eV": 15.08, "binding_of_that_frozen_cluster_to_the_slab_eV": 2.67, "distance_to_its_periodic_image_ang": 9.9, "atoms_from_its_middle_ang": ["Mo -1.24 -0.65 0.96", "Mo 1.00 -0.56 1.36", "Mo 0.33 -1.47 -0.93", "Mo -0.62 1.54 0.54", "Mo 1.45 0.89 -0.34", "Mo -0.92 0.25 -1.59"], "nearest_slab_atoms_ang": ["F 2.45 1.04 -2.33", "O -0.82 0.37 -3.83", "O 0.47 -2.76 -2.92", "Si 0.93 0.70 -3.14", "O -3.20 0.37 -2.91", "Si -2.23 1.07 -4.06", "F -0.97 -4.38 -1.60", "Si -0.83 -3.76 -3.03"]}, "reacted": {"shape": "three-dimensional", "distances_between_neighbours_ang": [2.23, 2.28, 2.29, 2.33, 2.36, 2.52, 2.54, 2.54, 2.64, 2.81, 2.87, 2.87, 3.37], "each_atom's_nearest_in_the_slab_ang": ["F 4.17", "F 2.45, Si 2.61", "F 2.36", "Si 4.14", "F 1.92", "O 2.46, F 2.62, Si 2.68"], "heights_over_the_clean_slab's_highest_atom_but_H_ang": [2.84, 0.35, 1.46, 2.77, 1.27, 0.58], "slab_bonds_parted": {"F–Si": 1}, "largest_move_of_a_slab_atom_but_H_ang": 2.98, "bader_charge_e": 1.44, "atoms'_Hirshfeld_moments_muB": [0.0, 0.0, 0.0, 0.0, 0.0, 0.0], "moment_of_the_cell_muB": 0.0, "highest_filled_and_lowest_empty_level_on_the_mesh_from_the_vacuum_eV": [-4.01, -2.67], "distance_to_its_periodic_image_ang": 9.3, "atoms_from_its_middle_ang": ["Mo 0.02 -1.04 1.29", "Mo 0.29 -1.33 -1.20", "Mo -1.75 -0.32 -0.08", "Mo 0.18 1.25 1.23", "Mo 1.85 0.06 -0.27", "Mo -0.60 1.38 -0.97"], "nearest_slab_atoms_ang": ["F 3.76 -0.16 -0.34", "F -3.16 -0.87 -1.89", "F 1.07 -3.49 -2.07", "O 0.03 1.64 -3.33", "Si 1.27 0.56 -2.71", "F -2.42 3.16 -1.60", "O 2.59 1.56 -2.94", "O 1.41 -0.44 -4.09", "O -1.77 -2.41 -3.49"]}}, "states_in_HSE06+D3(BJ)": {"flat": {"moment_of_the_cell_muB": 0.0, "highest_filled_and_lowest_empty_level_on_the_mesh_from_the_vacuum_eV": [-4.38, -3.42]}, "heaped": {"moment_of_the_cell_muB": 0.0, "highest_filled_and_lowest_empty_level_on_the_mesh_from_the_vacuum_eV": [-4.06, -2.25]}, "clean slab": {"band_edges_from_the_vacuum_on_a_2x2_mesh_through_Gamma_eV": [-10.29, -2.06]}, "D3's_part_of_heaped_less_flat_which_can_jump_with_coordination_eV": 0.31}, "lone_adatom": {"binding_against_the_free_atom_eV": {"r²SCAN+rVV10": 0.21, "PBEsol": 0.06, "rev-vdW-DF2": 0.2, "HSE06+D3(BJ)": 0.33}, "in_r²SCAN+rVV10": {"each_atom's_nearest_in_the_slab_ang": ["F 3.57"], "heights_over_the_clean_slab's_highest_atom_but_H_ang": [1.33], "largest_move_of_a_slab_atom_but_H_ang": 0.03, "bader_charge_e": 0.09, "atoms'_Hirshfeld_moments_muB": [5.8], "moment_of_the_cell_muB": 6.0, "highest_filled_and_lowest_empty_level_on_the_mesh_from_the_vacuum_eV": [-4.95, -2.34]}}, "free_atom's_unpaired_electrons": {"r²SCAN+rVV10": 6.0, "PBEsol": 6.0, "rev-vdW-DF2": 6.0, "HSE06+D3(BJ)": 6.0}, "bulk_metal_cohesive_energy_eV": {"r²SCAN+rVV10": 5.99, "PBEsol": 7.12, "rev-vdW-DF2": 6.76}, "clean_slab_in_r²SCAN+rVV10": {"band_edges_from_the_vacuum_on_a_2x2_mesh_through_Gamma_eV": [-9.39, -2.32]}, "other_runs": "Those of the lone adatom, the clean slab and the other references are in this pair's record of two atoms, and each smaller cluster's in its own.", "notes_on_the_results": {"doubts": ["With 1, 3, 4, 5 and 6 Mo a reacted structure lies lower in r²SCAN+rVV10, so the intact ones that the energies use are only metastable."]}, "run_times": ["relaxations with a learned potential, and not DFT, 5 runs (110 atoms): 1 to 42 s each on one shared H100.", "search for a cluster's structures on the learned potential PET-MAD-S v1.6.0 (110 atoms): 1,068 s on 8 vCPUs (AMD EPYC).", "search for a cluster's structures on the learned potential PET-OMat-S v1.0.0 (110 atoms): 807 s on 8 vCPUs (AMD EPYC).", "r²SCAN+rVV10 points of a first look at a cluster, in the DFT code, 9 runs (110 atoms): 281 to 653 s each on 8 vCPUs (AMD EPYC).", "r²SCAN+rVV10 points of a first look at a cluster (first steps chosen on PET-OMat-S v1.0.0, corrected to them), in the DFT code, 9 runs (110 atoms): 269 to 723 s each on 8 vCPUs (AMD EPYC).", "r²SCAN+rVV10 points of a first look at a cluster (first steps chosen on PET-MAD-S v1.6.0, corrected to them), in the DFT code, 4 runs (110 atoms): 337 to 568 s each on 8 vCPUs (AMD EPYC).", "r²SCAN+rVV10 points that relax a cluster, in the DFT code, 5 runs (110 atoms): 148 to 3,211 s each on 8 vCPUs (AMD EPYC, Intel Xeon).", "r²SCAN+rVV10 points that relax a cluster, with the search for lower states, in the DFT code, 4 runs (110 atoms): 574 to 1,137 s each on 16 vCPUs (AMD EPYC, Intel Xeon).", "PBEsol points that relax a cluster, with the search for lower states, in the DFT code, 2 runs (110 atoms): 246 to 530 s each on 16 vCPUs (AMD EPYC).", "rev-vdW-DF2 points that relax a cluster, with the search for lower states, in the DFT code, 2 runs (110 atoms): 287 to 749 s each on 16 vCPUs (AMD EPYC).", "HSE06+D3(BJ) single point of a cluster on its slab, with the search for lower states, in the DFT code, 2 runs (110 atoms): 62 to 136 s each on one H200.", "r²SCAN+rVV10 single points of a cluster lifted off its slab, with the search for lower states, in the DFT code, 2 runs (6 atoms): 274 to 662 s each on 8 vCPUs (AMD EPYC, Intel Xeon)."]}